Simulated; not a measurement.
{"property": "wetting of a surface by a metal: the energies of its first pseudomorphic layers", "metal": "Ru", "substrate": "Pd(100)", "series": ["Whole layers on Pd(100), by the metal", "Whole layers of Ru, by the substrate"], "slab": "The slab was cut from the bulk crystal, and its lowest 2 atoms are held. Its cell has 9 atoms.", "method": "Plane-wave PAW DFT, with a dipole correction, a 17×17 k-mesh and 0.15 eV of Gaussian smearing, from which the energies are extrapolated to none. r²SCAN+rVV10 (cutoff 450 eV) chose the structures. PBEsol (420 eV), rev-vdW-DF2 (420 eV) and RPBE (420 eV) relaxed those again wherever they give a value, with no wider search. Each of these has its own lattice constant. In the DFT code each final energy had a search for lower electronic states with collinear spins, which doesn't try every magnetic order. There is no spin–orbit, zero-point or thermal term, and no vibrations were calculated. The free atom is in each method's lowest state, which needn't be the real atom's.", "search": "Each layer has one atom in the face's smallest cell. It was relaxed from each deep hollow of the best stack so far. Each method then relaxed the best again from a shifted start with no symmetry, while the other places may be saddles. The buried layer began as the first, with its atom and the substrate's top one swapped. The face's smallest cell allows nothing with a longer period, such as a slightly denser or looser layer, a dislocation, a ripple, or an alloy or antiferromagnetic order within a layer, any of which could lie lower. The clean face is unreconstructed too, which favours wetting where the real one reconstructs.", "definitions": "A layer's energy is the best stack's with it less the best without it, for each atom, over the unstrained bulk metal. If the first is negative, a whole layer is lower than large islands on this bare surface, so the metal wets it in equilibrium. If it's positive, this pseudomorphic layer alone doesn't wet.", "known_errors": "This method missed our own mark against measurements. In r²SCAN+rVV10 the first layer's sign gave the observed growth in 29 of 35 pairs, and wrongly said 'wets' in 1 and 'does not wet' in 5, while guessing that metals alone are wetted gets 29. Most of the latter misses are cobalt's. Real growth needn't be in equilibrium, and no nitride or carbide was among those pairs. On twelve of their own faces, metals' layers, which should be zero, were within 0.04 eV of it (about 1% of their cohesive energies). The smallest cell can hold a layer that isn't stable. Growing a stack layer by layer can miss a lower one. ", "doubts": ["Some of these results are doubtful; see the notes after them."], "layers'_energies_over_the_bulk_metal_eV": {"layer 1": {"r²SCAN+rVV10": 1.08, "PBEsol": 1.12, "rev-vdW-DF2": 1.13, "RPBE": 1.18}, "layer 2": {"r²SCAN+rVV10": -0.13, "PBEsol": -0.25, "rev-vdW-DF2": -0.25, "RPBE": -0.25}, "layer 3": {"r²SCAN+rVV10": 0.37, "PBEsol": 0.38, "rev-vdW-DF2": 0.38, "RPBE": 0.42}}, "agreement_on_the_sign": {"layer 1": "all 4 methods agree", "layer 2": "all 4 methods agree", "layer 3": "all 4 methods agree"}, "first_layer's_change_of_the_surface_energy_J_per_m2": {"r²SCAN+rVV10": 2.29, "PBEsol": 2.4, "rev-vdW-DF2": 2.35, "RPBE": 2.38}, "first_layer's_binding_against_free_atoms_eV": {"r²SCAN+rVV10": 5.59, "PBEsol": 6.64, "rev-vdW-DF2": 6.03, "RPBE": 4.8}, "first_layer_buried_under_the_substrate's_top_layer_over_lying_on_it_eV": {"r²SCAN+rVV10": -0.64, "PBEsol": -0.82, "rev-vdW-DF2": -0.79, "RPBE": -0.79}, "free_atom's_unpaired_electrons": {"r²SCAN+rVV10": 4.0, "PBEsol": 4.0, "rev-vdW-DF2": 4.0, "RPBE": 4.0}, "bulk_metal_cohesive_energy_eV": {"r²SCAN+rVV10": 6.67, "PBEsol": 7.77, "rev-vdW-DF2": 7.16, "RPBE": 5.98}, "in_r²SCAN+rVV10": {"surface_cell_ang": [[2.751, 0.0], [0.0, 2.751]], "bulk_metal": "hcp, with a = 2.697 Å and c = 4.253 Å", "principal_strains_of_the_layers_percent": {"against fcc (100) at the same volume per atom": [3.2, 3.2]}, "clean_slab": {"work_function_eV": 5.13}, "with 1 layer": {"neighbours_beneath_from_the_first_layer_up": ["4 Pd at 2.72 Å, and straight above Pd at a depth of 3.90 Å"], "bader_charges_from_the_first_layer_up_e": [0.12], "Hirshfeld_moments_from_the_first_layer_up_muB": [2.21], "top_layer's_d_band_centre_within_-10_to_8_eV_of_the_Fermi_level_eV": -1.18, "work_function_eV": 4.71, "atoms_ang": ["Pd 0.000 0.000 2.000", "Pd 1.376 1.376 3.945", "Pd 0.000 0.000 5.885", "Pd 1.376 1.376 7.839", "Pd 0.000 0.000 9.792", "Pd 1.376 1.376 11.740", "Pd 0.000 0.000 13.683", "Pd 1.376 1.376 15.634", "Pd 0.000 0.000 17.634", "Ru 1.376 1.376 19.537"]}, "with 2 layers": {"neighbours_beneath_from_the_first_layer_up": ["4 Pd at 2.77 Å, and straight above Pd at a depth of 3.94 Å", "4 Ru at 2.52 Å, and straight above Pd at a depth of 3.57 Å"], "bader_charges_from_the_first_layer_up_e": [0.16, -0.02], "Hirshfeld_moments_from_the_first_layer_up_muB": [-0.32, -0.69], "top_layer's_d_band_centre_within_-10_to_8_eV_of_the_Fermi_level_eV": -1.54, "work_function_eV": 4.74, "atoms_ang": ["Pd 0.000 0.000 2.000", "Pd 1.376 1.376 3.945", "Pd 0.000 0.000 5.885", "Pd 1.376 1.376 7.839", "Pd 0.000 0.000 9.793", "Pd 1.376 1.376 11.740", "Pd 0.000 0.000 13.684", "Pd 1.376 1.376 15.642", "Pd 0.000 0.000 17.609", "Ru 1.376 1.376 19.577", "Ru 2.751 2.751 21.179"]}, "with 3 layers": {"neighbours_beneath_from_the_first_layer_up": ["4 Pd at 2.71 Å, and straight above Pd at a depth of 3.86 Å", "4 Ru at 2.67 Å, and straight above Pd at a depth of 3.71 Å", "4 Ru at 2.62 Å, and straight above Ru at a depth of 3.58 Å"], "bader_charges_from_the_first_layer_up_e": [0.11, 0.05, -0.03], "Hirshfeld_moments_from_the_first_layer_up_muB": [0.32, 0.07, 1.25], "top_layer's_d_band_centre_within_-10_to_8_eV_of_the_Fermi_level_eV": -1.42, "work_function_eV": 4.75, "atoms_ang": ["Pd 0.000 0.000 2.000", "Pd 1.376 1.376 3.945", "Pd 0.000 0.000 5.886", "Pd 1.377 1.377 7.840", "Pd 0.002 0.002 9.793", "Pd 1.378 1.378 11.741", "Pd 0.003 0.003 13.686", "Pd 1.379 1.379 15.649", "Pd 0.004 0.004 17.626", "Ru 1.379 1.379 19.509", "Ru 2.754 2.754 21.336", "Ru 4.130 4.130 23.085"]}, "with the buried layer": {"top_atoms_ang": ["Pd 0.000 0.000 13.703", "Pd 1.376 1.376 15.680", "Ru 0.000 0.000 17.520", "Pd 1.376 1.376 19.336"]}}, "notes_on_the_results": {"doubts": ["The program questioned the state or energy of the stack of 2 in RPBE (unconfirmed_state), the buried layer in r²SCAN+rVV10 (unconfirmed_state) and the clean slab in RPBE (unconfirmed_state).", "The clean slab is magnetic in r²SCAN+rVV10 and RPBE, which may be an artefact, and the energies there include whatever of that magnetism the metal quenches."]}, "run_times": ["r²SCAN+rVV10 relaxation of a bulk metal in the DFT code, 2 runs (1 to 2 atoms): 9 to 12 s each on 8 vCPUs (AMD EPYC).", "r²SCAN+rVV10 relaxation of a clean slab (9 atoms): 262 s on 16 vCPUs (AMD EPYC).", "r²SCAN+rVV10 relaxation of whole layers, with the search for lower states, in the DFT code, 4 runs (10 to 12 atoms): 188 to 657 s each on 8 vCPUs (AMD EPYC).", "r²SCAN+rVV10 relaxation of whole layers from a shifted start, with no symmetry, in the DFT code, 8 runs (10 to 12 atoms): 76 to 403 s each on 8 vCPUs (AMD EPYC).", "PBEsol relaxation of a bulk metal in the DFT code, 2 runs (1 to 2 atoms): 7 to 8 s each on 8 vCPUs (AMD EPYC).", "PBEsol relaxation of a clean slab (9 atoms): 21 s on 16 vCPUs (AMD EPYC).", "PBEsol relaxation of whole layers, with the search for lower states, in the DFT code, 4 runs (10 to 12 atoms): 100 to 150 s each on 8 vCPUs (AMD EPYC).", "PBEsol relaxation of whole layers from a shifted start, with no symmetry, in the DFT code, 4 runs (10 to 12 atoms): 40 to 77 s each on 8 vCPUs (AMD EPYC).", "rev-vdW-DF2 relaxation of a bulk metal in the DFT code, 2 runs (1 to 2 atoms): 9 s each on 8 vCPUs (AMD EPYC).", "rev-vdW-DF2 relaxation of a clean slab (9 atoms): 27 s on 16 vCPUs (AMD EPYC).", "rev-vdW-DF2 relaxation of whole layers, with the search for lower states, in the DFT code, 4 runs (10 to 12 atoms): 92 to 182 s each on 8 vCPUs (AMD EPYC).", "rev-vdW-DF2 relaxation of whole layers from a shifted start, with no symmetry, in the DFT code, 4 runs (10 to 12 atoms): 42 to 77 s each on 8 vCPUs (AMD EPYC).", "RPBE relaxation of a bulk metal in the DFT code, 2 runs (1 to 2 atoms): 8 to 12 s each on 8 vCPUs (AMD EPYC).", "RPBE relaxation of a clean slab (9 atoms): 18 s on 16 vCPUs (AMD EPYC).", "RPBE relaxation of whole layers, with the search for lower states, in the DFT code, 4 runs (10 to 12 atoms): 113 to 327 s each on 8 vCPUs (AMD EPYC).", "RPBE relaxation of whole layers from a shifted start, with no symmetry, in the DFT code, 4 runs (10 to 12 atoms): 90 to 252 s each on 8 vCPUs (AMD EPYC).", "r²SCAN+rVV10 single point of a clean slab, with the search for lower states, in the DFT code (9 atoms): 216 s on 16 vCPUs (AMD EPYC).", "r²SCAN+rVV10 states of a free atom in the DFT code (1 atoms): 40 s on 8 vCPUs (AMD EPYC).", "PBEsol single point of a clean slab, with the search for lower states, in the DFT code (9 atoms): 96 s on 16 vCPUs (AMD EPYC).", "PBEsol states of a free atom in the DFT code (1 atoms): 14 s on 8 vCPUs (AMD EPYC).", "rev-vdW-DF2 single point of a clean slab, with the search for lower states, in the DFT code (9 atoms): 69 s on 16 vCPUs (AMD EPYC).", "rev-vdW-DF2 states of a free atom in the DFT code (1 atoms): 24 s on 8 vCPUs (AMD EPYC).", "RPBE single point of a clean slab, with the search for lower states, in the DFT code (9 atoms): 121 s on 16 vCPUs (AMD EPYC).", "RPBE states of a free atom in the DFT code (1 atoms): 16 s on 8 vCPUs (AMD EPYC)."]}